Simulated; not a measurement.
{"formula": "ZrTeO5", "space_group": "C2/c", "property": "Bader charges", "method": {"name": "r²SCAN, with Bader's analysis of the density", "program": "our DFT code", "known_error": "In our tests on over 100 crystals, our DFT code's and VASP's mean charges of an element differed by 0.01 e in the median, and by about 0.3 e at most, in perchlorates, where our DFT code's match a calculation with all the electrons."}, "notes": ["A Bader charge is not an oxidation state: in a salt it's usually smaller, and in an alloy it also counts how the atoms share the space.", "Our own script averages the atoms' charges, and gives any maximum of the density on a bond between two like atoms of a non-metal or metalloid to those atoms.", "The values leave out spin–orbit coupling.", "The remaining notes are on the crystal's structure and ground state.", "The gap in r²SCAN is typically 20 to 30% too narrow, by our tests."], "structure": {"cell": {"a": 8.547, "b": 6.223, "c": 7.372, "beta": 115.44}, "sites": [["Zr", "4e", 0, 0.4632, 0.25], ["Te", "4a", 0, 0, 0], ["O", "4e", 0, 0.1014, 0.25], ["O", "8f", 0.012, 0.3028, 0.9667], ["O", "8f", 0.2407, 0.0226, 0.6251]], "relaxed_in": "r²SCAN", "starting_structure": "a guess, made by putting other elements into another crystal's structure, and relaxing or resizing it with learned potentials"}, "values": {"mean_charges_e": {"Zr": 2.75, "Te": 3.57, "O": -1.26}, "mean_basin_volumes_Å3": {"Zr": 10.1, "Te": 8.3, "O": 14.0}}, "ground_state": {"method": "r²SCAN", "program": "our DFT code", "energy_above_hull_meV_per_atom": 0, "magnetic_order": "none"}, "run_times": {"this_property": ["Our DFT code, r²SCAN single point with Bader charges (14 atoms, 245 k-points): 8 s on 16 vCPUs (AMD EPYC)."]}}